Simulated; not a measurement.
{"material": "Fm-3m La(111) on P4₁2₁2 TeO₂(110)", "family": "metals on semiconductors and insulators", "design": {"substrate": "TeO2", "film": "La Fm-3m", "fit": 1}, "method": "Our DFT code. r²SCAN+rVV10 with PAW at 480 eV and a dipole correction, on two stoichiometric slabs that meet at one interface, in vacuum. A metal's slab is about 12 Å thick, and another's about 18 to 22 Å, or less in the densest crystals. The learned potential PET-MAD, with D3, thins the strained film, relaxes each slab's far face, and searches the placings of a few stored endings. It moves a magnetic metal, and some other magnets, only as a whole, and those thin as a usual metal does. For up to three pairs of endings, DFT then relaxes up to 6 Å on each side of the interface, with the rest of the film rigid, and the same atoms of each slab alone. The values are those of the pair with the highest work of separation less the cost of its two cuts, which is the potential's less what the bare slabs gain in DFT. Band edges are the unstrained bulk crystals' in HSE06, plus spin–orbit shifts from r²SCAN in VASP where an element is as heavy as Cu (in a magnet, only with Se, Br, Te or I). They are lined up by the atoms' potentials in each slab's middle, and followed to the interface along any field there. Where a metal's carriers enter r²SCAN's own bands, they are read just behind the relaxed atoms. The crystals were relaxed once beforehand in VASP's r²SCAN+rVV10, and PET-MAD ranked their faces.", "check_against_measurements": {"summary": "The barriers were compared with published measurements on 249 pairs, whatever face was measured and with a pair's two barriers related by its measured gap, and were 0.45 eV off for electrons and 0.53 for holes (root mean square), with the largest misses on wide gaps. Their differences between two substrates under one metal beat predicting none, though for electrons only narrowly without the gaps of over 5 eV, but those between two metals on one substrate didn't: they were 0.44 eV off against 0.38, though 70% of those measured at 0.2 eV or more had the right sign. The works were compared with those of 62 pairs, mostly from liquid drops on ceramics or glass and then raised by 28% (the median by which the solid metals' calculated surface energies exceed their liquids' measured surface tensions), and were 0.76 J/m² too high on average, most of all on nitrides, SiC and diamond, and their differences were worse than predicting none (1.04 against 0.54 J/m²). The dipole is unchecked. Where two metals' barriers were calculated to differ by 0.65 eV or more, the measured difference was typically a third of that, so a ranking of metals is the calculation's, and may not hold in real contacts. The 25 electron barriers that were calculated at 0.6 eV or less, with 1.5 eV or more for holes, were 0.5 eV too low on average. About a fifth of the library was added after this comparison: most of its magnets, ordered alloys and semimetals, every crystal of over 24 atoms, and those with Pr, Nd or a noble gas. Eleven electron barriers with those metals, seven of them Cr's, were then 0.77 eV off, or 0.43 without Cr on BN, which was 2.2 eV too low. Three more were stopped unfinished.", "properties": {"electron barrier": {"bar": "missed, with an error in a change of substrate of 0.63 eV, against a bar of 0.40 and 1.31 for predicting no change", "least_change_taken_as_resolved": "0.65 eV"}, "hole barrier": {"bar": "missed, with an error in a change of substrate of 0.80 eV, against a bar of 0.40 and 1.71 for predicting no change", "least_change_taken_as_resolved": "0.8 eV"}}, "failed": {"a barrier's change between two metals on one substrate": "an error of 0.44 eV, against a bar of 0.40 and 0.38 for predicting no change", "work of separation": "an error in a change of 1.04 J/m², against a bar of 0.45 and 0.54 for predicting no change"}}, "known_limit": "Against measurements of liquid metals on crystals with a gap, this method's works of separation did worse than predicting no change. They are those of ideal, clean faces, and can be many times the measured ones, above all on diamond, SiC and nitrides.", "no_result": "In the learned potential PET-MAD the two crystals' atoms mix at once, so the search found no abrupt interface.", "run_times": ["r²SCAN+rVV10 potentials and edges of a bulk crystal in our DFT code (12 atoms): 5 s on 16 vCPUs (AMD EPYC).", "HSE06 band edges of a bulk crystal in our DFT code (12 atoms): 10 s on 16 vCPUs (AMD EPYC)."]}